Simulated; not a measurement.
{"series": "Selective deposition: AlCl₃ [aluminium trichloride] on a layer of BuSH [butanethiol] on each surface", "what_changes": "the surface", "about": "These values are gathered from the members' own records, and the series may have further members that aren't given here. A pair of members is compared in the methods that have both. The methods disagree on it if two put it in opposite orders, each by more than any stated margin, and it's otherwise too close to tell if one is within that margin. Signs are counted likewise. A percentage is null where the mean size is within the margin. Agreement between methods doesn't show that they're right.", "quantities": [{"quantity": "the whole precursor's adsorption energy on the full layer, in eV", "methods_and_checks": ["Plane-wave PAW DFT on slabs in the DFT code. Learned potentials proposed the structures, r²SCAN+rVV10 converged them, and any other method is a single point on those. Energies have no zero-point terms. Each member has the fastest of its searched reactions, by transition-state theory at 250 °C and 10 Pa, so the sort can change along the series. A product can fall back until its by-product leaves, or until a further step uses it up, which is assumed to take a second. An H atom that splits off an arriving molecule on a metal is assumed not to return. The layer is one packing in a small periodic cell, on an ideal slab, and a missing molecule repeats in every cell. A real layer has a range of gaps, and boundaries and dirt, and can spread aside to make room. A co-reactant can also change it, as by hydrolysing a silane's remaining ligands. So these numbers don't say whether a real film grows. No barrier in a layer has been checked against a measurement. Forty cases on layers were searched again, from another seed and with twice the effort. In r²SCAN+rVV10, 76 bound states moved by 0.06 eV on average (5% of the binding), and three were lower by 0.2 to 0.9 eV. 126 reactions' tops moved by 0.15 eV (13% of their mean distance from the gas's level): 12 were lower by 0.2 to 1.3 eV, and 14 higher by 0.2 to 1.0. So the fastest rate at 250 °C moved over a hundredfold on 17 of 75 faces. Both searches share their potentials and their rules for sites, and can miss the same path. These are calculated steps on ideal slabs, and no forecast of whether or where a film grows, even where the methods agree. A rule that we built on such steps called 22 of 50 published cases of selective deposition rightly (44%), where always saying “no selectivity” gets 25."], "members": [{"member": "bare Cu(111)", "r²SCAN+rVV10": -0.41, "rev-vdW-DF2": -0.38, "optB88-vdW": -0.52}, {"member": "bare Mo(110)", "r²SCAN+rVV10": -0.52, "rev-vdW-DF2": -0.42, "optB88-vdW": -0.55}, {"member": "bare Ru(0001)", "r²SCAN+rVV10": -0.51, "rev-vdW-DF2": -0.39, "optB88-vdW": -0.53}, {"member": "bare W(110)", "r²SCAN+rVV10": -0.43, "rev-vdW-DF2": -0.36, "optB88-vdW": -0.49}], "agreement": {"margin": 0.1, "all methods": {"on_each_member's_sign": {"agree": 4, "disagree": 0}, "on_each_pair's_order": {"agree": 0, "disagree": 0, "too_close_to_tell": 6}}, "rev-vdW-DF2 against r²SCAN+rVV10": {"on_each_member's_sign": {"agree": 4, "disagree": 0}, "on_each_pair's_order": {"agree": 0, "disagree": 0, "too_close_to_tell": 6}, "mean_difference": 0.08, "mean_absolute_difference_as_percent_of_the_mean_size": 17.1, "mean_absolute_difference_in_changes_between_members_as_percent_of_their_mean_size": null}, "optB88-vdW against r²SCAN+rVV10": {"on_each_member's_sign": {"agree": 4, "disagree": 0}, "on_each_pair's_order": {"agree": 0, "disagree": 0, "too_close_to_tell": 6}, "mean_difference": -0.055, "mean_absolute_difference_as_percent_of_the_mean_size": 11.8, "mean_absolute_difference_in_changes_between_members_as_percent_of_their_mean_size": null}}}, {"quantity": "the energy of the fastest reaction's top on the full layer, from the reactants, in eV", "methods_and_checks": ["Plane-wave PAW DFT on slabs in the DFT code. Learned potentials proposed the structures, r²SCAN+rVV10 converged them, and any other method is a single point on those. Energies have no zero-point terms. Each member has the fastest of its searched reactions, by transition-state theory at 250 °C and 10 Pa, so the sort can change along the series. A product can fall back until its by-product leaves, or until a further step uses it up, which is assumed to take a second. An H atom that splits off an arriving molecule on a metal is assumed not to return. The layer is one packing in a small periodic cell, on an ideal slab, and a missing molecule repeats in every cell. A real layer has a range of gaps, and boundaries and dirt, and can spread aside to make room. A co-reactant can also change it, as by hydrolysing a silane's remaining ligands. So these numbers don't say whether a real film grows. No barrier in a layer has been checked against a measurement. Forty cases on layers were searched again, from another seed and with twice the effort. In r²SCAN+rVV10, 76 bound states moved by 0.06 eV on average (5% of the binding), and three were lower by 0.2 to 0.9 eV. 126 reactions' tops moved by 0.15 eV (13% of their mean distance from the gas's level): 12 were lower by 0.2 to 1.3 eV, and 14 higher by 0.2 to 1.0. So the fastest rate at 250 °C moved over a hundredfold on 17 of 75 faces. Both searches share their potentials and their rules for sites, and can miss the same path. These are calculated steps on ideal slabs, and no forecast of whether or where a film grows, even where the methods agree. A rule that we built on such steps called 22 of 50 published cases of selective deposition rightly (44%), where always saying “no selectivity” gets 25."], "members": [{"member": "bare Cu(111)", "note": "[C₄H₉S]* + AlCl₃ → Cl* + [C₄H₉S]AlCl₂, where the inhibitor's group is in square brackets.", "r²SCAN+rVV10": 1.62, "rev-vdW-DF2": 1.81, "optB88-vdW": 1.65}, {"member": "bare Mo(110)", "note": "AlCl₃ → its products* (Al–Cl parted). Its top is a constrained structure, and no saddle. Somewhere on its path inhibitors have moved across the face, with no barrier calculated for that.", "r²SCAN+rVV10": 1.58, "rev-vdW-DF2": 1.89, "optB88-vdW": 1.86}, {"member": "bare Ru(0001)", "note": "[C₄H₉S]* + AlCl₃ → Cl* + [C₄H₉S]AlCl₂, where the inhibitor's group is in square brackets. Its top is a constrained structure, and no saddle.", "r²SCAN+rVV10": 1.37, "rev-vdW-DF2": 1.75, "optB88-vdW": 1.63}, {"member": "bare W(110)", "note": "AlCl₃ → AlCl₂* + Cl*. Its top is a constrained structure, and no saddle. Somewhere on its path inhibitors have moved across the face, with no barrier calculated for that.", "r²SCAN+rVV10": 2.37, "rev-vdW-DF2": 2.65, "optB88-vdW": 2.53}], "agreement": {"margin": 0.1, "all methods": {"on_each_member's_sign": {"agree": 4, "disagree": 0}, "on_each_pair's_order": {"agree": 4, "disagree": 0, "too_close_to_tell": 2}}, "rev-vdW-DF2 against r²SCAN+rVV10": {"on_each_member's_sign": {"agree": 4, "disagree": 0}, "on_each_pair's_order": {"agree": 4, "disagree": 0, "too_close_to_tell": 2}, "mean_difference": 0.29, "mean_absolute_difference_as_percent_of_the_mean_size": 16.7, "mean_absolute_difference_in_changes_between_members_as_percent_of_their_mean_size": 19.7}, "optB88-vdW against r²SCAN+rVV10": {"on_each_member's_sign": {"agree": 4, "disagree": 0}, "on_each_pair's_order": {"agree": 4, "disagree": 0, "too_close_to_tell": 2}, "mean_difference": 0.182, "mean_absolute_difference_as_percent_of_the_mean_size": 10.5, "mean_absolute_difference_in_changes_between_members_as_percent_of_their_mean_size": 28.0}}}, {"quantity": "the whole precursor's adsorption energy on the layer with one molecule missing, in eV", "methods_and_checks": ["Plane-wave PAW DFT on slabs in the DFT code. Learned potentials proposed the structures, r²SCAN+rVV10 converged them, and any other method is a single point on those. Energies have no zero-point terms. Each member has the fastest of its searched reactions, by transition-state theory at 250 °C and 10 Pa, so the sort can change along the series. A product can fall back until its by-product leaves, or until a further step uses it up, which is assumed to take a second. An H atom that splits off an arriving molecule on a metal is assumed not to return. The layer is one packing in a small periodic cell, on an ideal slab, and a missing molecule repeats in every cell. A real layer has a range of gaps, and boundaries and dirt, and can spread aside to make room. A co-reactant can also change it, as by hydrolysing a silane's remaining ligands. So these numbers don't say whether a real film grows. No barrier in a layer has been checked against a measurement. Forty cases on layers were searched again, from another seed and with twice the effort. In r²SCAN+rVV10, 76 bound states moved by 0.06 eV on average (5% of the binding), and three were lower by 0.2 to 0.9 eV. 126 reactions' tops moved by 0.15 eV (13% of their mean distance from the gas's level): 12 were lower by 0.2 to 1.3 eV, and 14 higher by 0.2 to 1.0. So the fastest rate at 250 °C moved over a hundredfold on 17 of 75 faces. Both searches share their potentials and their rules for sites, and can miss the same path. These are calculated steps on ideal slabs, and no forecast of whether or where a film grows, even where the methods agree. A rule that we built on such steps called 22 of 50 published cases of selective deposition rightly (44%), where always saying “no selectivity” gets 25."], "members": [{"member": "bare Cu(111)", "r²SCAN+rVV10": -0.58, "rev-vdW-DF2": -0.47, "optB88-vdW": -0.65}, {"member": "bare Mo(110)", "note": "It binds more strongly beyond a barrier to its entry.", "r²SCAN+rVV10": -0.5, "rev-vdW-DF2": -0.49, "optB88-vdW": -0.67}, {"member": "bare Ru(0001)", "r²SCAN+rVV10": -2.21, "rev-vdW-DF2": -2.02, "optB88-vdW": -2.13}, {"member": "bare W(110)", "note": "It binds more strongly beyond a barrier to its entry.", "r²SCAN+rVV10": -0.53, "rev-vdW-DF2": -0.41, "optB88-vdW": -0.57}], "agreement": {"margin": 0.1, "all methods": {"on_each_member's_sign": {"agree": 4, "disagree": 0}, "on_each_pair's_order": {"agree": 3, "disagree": 0, "too_close_to_tell": 3}}, "rev-vdW-DF2 against r²SCAN+rVV10": {"on_each_member's_sign": {"agree": 4, "disagree": 0}, "on_each_pair's_order": {"agree": 3, "disagree": 0, "too_close_to_tell": 3}, "mean_difference": 0.107, "mean_absolute_difference_as_percent_of_the_mean_size": 11.3, "mean_absolute_difference_in_changes_between_members_as_percent_of_their_mean_size": 10.6}, "optB88-vdW against r²SCAN+rVV10": {"on_each_member's_sign": {"agree": 4, "disagree": 0}, "on_each_pair's_order": {"agree": 3, "disagree": 0, "too_close_to_tell": 3}, "mean_difference": -0.05, "mean_absolute_difference_as_percent_of_the_mean_size": 9.4, "mean_absolute_difference_in_changes_between_members_as_percent_of_their_mean_size": 15.1}}}, {"quantity": "the energy of the fastest reaction's top on the layer with one molecule missing, from the reactants, in eV", "methods_and_checks": ["Plane-wave PAW DFT on slabs in the DFT code. Learned potentials proposed the structures, r²SCAN+rVV10 converged them, and any other method is a single point on those. Energies have no zero-point terms. Each member has the fastest of its searched reactions, by transition-state theory at 250 °C and 10 Pa, so the sort can change along the series. A product can fall back until its by-product leaves, or until a further step uses it up, which is assumed to take a second. An H atom that splits off an arriving molecule on a metal is assumed not to return. The layer is one packing in a small periodic cell, on an ideal slab, and a missing molecule repeats in every cell. A real layer has a range of gaps, and boundaries and dirt, and can spread aside to make room. A co-reactant can also change it, as by hydrolysing a silane's remaining ligands. So these numbers don't say whether a real film grows. No barrier in a layer has been checked against a measurement. Forty cases on layers were searched again, from another seed and with twice the effort. In r²SCAN+rVV10, 76 bound states moved by 0.06 eV on average (5% of the binding), and three were lower by 0.2 to 0.9 eV. 126 reactions' tops moved by 0.15 eV (13% of their mean distance from the gas's level): 12 were lower by 0.2 to 1.3 eV, and 14 higher by 0.2 to 1.0. So the fastest rate at 250 °C moved over a hundredfold on 17 of 75 faces. Both searches share their potentials and their rules for sites, and can miss the same path. These are calculated steps on ideal slabs, and no forecast of whether or where a film grows, even where the methods agree. A rule that we built on such steps called 22 of 50 published cases of selective deposition rightly (44%), where always saying “no selectivity” gets 25."], "members": [{"member": "bare Cu(111)", "note": "[C₄H₉S]* + AlCl₃ → Cl* + [C₄H₉S]AlCl₂, where the inhibitor's group is in square brackets. Its top is a constrained structure, and no saddle.", "r²SCAN+rVV10": -0.32, "rev-vdW-DF2": -0.14, "optB88-vdW": -0.37}, {"member": "bare Mo(110)", "note": "AlCl₃ → AlCl₃*, between the inhibitors. Its top is a constrained structure, and no saddle.", "r²SCAN+rVV10": -0.08, "rev-vdW-DF2": 0.09, "optB88-vdW": -0.13}, {"member": "bare Ru(0001)", "note": "[C₄H₉S]* + AlCl₃ → Cl* + [C₄H₉S]AlCl₂*, where the inhibitor's group is in square brackets.", "r²SCAN+rVV10": -1.48, "rev-vdW-DF2": -1.35, "optB88-vdW": -1.49}, {"member": "bare W(110)", "note": "[C₄H₉S]* + AlCl₃ → Cl* + [C₄H₉S]AlCl₂*, where the inhibitor's group is in square brackets, and the product has changes beyond this equation (with all the products on the surface, 1 more Cl parted from the Al). Its top is a constrained structure, and no saddle. Somewhere on its path other bonds changed too, or an inhibitor was pushed up.", "r²SCAN+rVV10": -0.04, "rev-vdW-DF2": 0.15, "optB88-vdW": -0.1}], "agreement": {"margin": 0.1, "all methods": {"on_each_member's_sign": {"agree": 2, "disagree": 0, "too_close_to_tell": 2}, "on_each_pair's_order": {"agree": 5, "disagree": 0, "too_close_to_tell": 1}}, "rev-vdW-DF2 against r²SCAN+rVV10": {"on_each_member's_sign": {"agree": 2, "disagree": 0, "too_close_to_tell": 2}, "on_each_pair's_order": {"agree": 5, "disagree": 0, "too_close_to_tell": 1}, "mean_difference": 0.167, "mean_absolute_difference_as_percent_of_the_mean_size": 34.9, "mean_absolute_difference_in_changes_between_members_as_percent_of_their_mean_size": 4.2}, "optB88-vdW against r²SCAN+rVV10": {"on_each_member's_sign": {"agree": 2, "disagree": 0, "too_close_to_tell": 2}, "on_each_pair's_order": {"agree": 5, "disagree": 0, "too_close_to_tell": 1}, "mean_difference": -0.0425, "mean_absolute_difference_as_percent_of_the_mean_size": 8.9, "mean_absolute_difference_in_changes_between_members_as_percent_of_their_mean_size": 3.3}}}]}